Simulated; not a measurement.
{"material": "P-31m BaSb₂O₆(11-20) on I4/mmm Ba₂SnO₄(001)", "family": "junctions of semiconductors and insulators", "design": {"substrate": "Ba2SnO4", "film": "BaSb2O6", "fit": 1}, "method": "One abrupt interface between two stoichiometric slabs in vacuum, at 0 K, with the film strained to the substrate. Indices are on the axes of each space group's standard setting. Each crystal was relaxed beforehand in r²SCAN+rVV10 in VASP. The learned potential PET-MAD ranked its faces and endings, and with D3 chose the arrangement, and but for magnetic metals and some other magnets set the film's thinning and inner displacements and each slab's far face, which DFT holds as they are. r²SCAN+rVV10 in our DFT code (PAW, 480 eV, dipole correction) relaxed up to 6 Å on each side of the interface, and the same atoms of each slab alone, for up to three pairs of endings. The values are those of the pair with the highest work of separation less the cost of its two cuts, which is the potential's less what the bare slabs gain in DFT. Band edges are those of the unstrained bulk crystals in HSE06, plus any spin–orbit shift from r²SCAN in VASP, lined up by the atoms' potentials in each slab's middle, and followed to the interface along any field there.", "check_against_measurements": {"summary": "The valence offsets were compared with published measurements on 103 pairs, whatever face was measured, and the conduction offsets on 40, many of them derived from measured gaps. They were 0.91 and 0.93 eV off (root mean square). Half of the valence offsets were within 0.38 eV, but 19 missed by over 1 eV, and the worst by 3.9 eV. Sorted afterwards, those with a face that is said to be made neutral by a partly filled plane, or with a warning of a field, did no better than predicting no change, and those with a gap of over 6 eV were about 1.2 eV off. The work and the dipole are unchecked. About a fifth of the library was added after this comparison: most of its magnets, ordered alloys and semimetals, every crystal of over 24 atoms, and those with Pr, Nd or a noble gas.", "properties": {"valence offset": {"bar": "missed, with a mean error in a change of 0.92 eV, against a bar of 0.35 and 1.76 for predicting no change", "least_change_taken_as_resolved": "0.95 eV"}, "conduction offset": {"bar": "missed, with a mean error in a change of 0.70 eV, against a bar of 0.35 and 1.42 for predicting no change", "least_change_taken_as_resolved": "0.95 eV"}}}, "known_limit": "Our DFT code often warns that a k-mesh, which is shifted off Γ, lacks the crystal's symmetry. For 107 bulk crystals with that warning, the HSE06 gaps were within 0.1 eV of VASP's. Its effect on the slabs is untested.", "warnings": ["Nothing tests how far the two crystals would react in time, or whether this interface could be grown. Other faces, endings or oxygen contents can give very different values."], "caution": "Some of these results are doubtful; see the notes after them.", "substrate": {"formula": "Ba2SnO4", "space_group": "I4/mmm", "lattice_lengths_A": [4.144, 4.144, 13.277], "face": "(001)", "cells_in_the_ending": 1, "outer_planes_before_relaxing": "BaO, SnO₂ at 2.1 Å", "on_the_relaxed_bare_face": "each element's outermost atom lies at a depth of 0.0 Å for O, 0.1 Å for Ba and 2.0 Å for Sn", "hse06_gap_eV": 4.42, "r2scan_rvv10_gap_without_spin_orbit_coupling_eV": 3.47, "spin_orbit_coupling_included": true, "bare_ionisation_energy_eV": 4.86, "bare_electron_affinity_eV": 0.43}, "film": {"formula": "BaSb2O6", "space_group": "P-31m", "lattice_lengths_A": [5.313, 5.313, 5.758], "face": "(11-20)", "cells_in_the_ending": 1, "outer_planes_before_relaxing": "O₂, O at 0.4 Å, BaSb₂ at 1.0 Å, O at 1.6 Å", "on_the_relaxed_bare_face": "each element's outermost atom lies at a depth of 0.0 Å for O, 1.1 Å for Sb and 1.1 Å for Ba", "note": "The lattice lengths are the unstrained crystal's, and the bare levels the strained film's.", "hse06_gap_eV": 4.87, "r2scan_rvv10_gap_without_spin_orbit_coupling_eV": 3.77, "spin_orbit_coupling_included": true, "bare_ionisation_energy_eV": 8.57, "bare_electron_affinity_eV": 3.7}, "fit": "2 cells of BaSb₂O₆(11-20) on 6 of Ba₂SnO₄(001), with [0001] along [1-10], in 103.0 Å² and 252 atoms; the film is strained by +1.8% and −4.5% in the plane and +1.8% along its normal", "values": {"valence_offset_eV": -0.92, "conduction_offset_eV": -0.48, "work_of_separation_J_per_m2": 0.91, "shortest_distance_across_A": 1.92, "interface_dipole_eV": 2.79, "alignment": "staggered (type II), with the lower conduction edge in BaSb₂O₆ and the higher valence edge in Ba₂SnO₄"}, "standard_errors": {}, "definitions": {"valence_offset_eV": "The film's valence edge less the substrate's.", "conduction_offset_eV": "The film's conduction edge less the substrate's.", "work_of_separation_J_per_m2": "The energy to part the interface into two relaxed slabs, with the film still strained.", "shortest_distance_across_A": "The shortest distance between an atom of the substrate and one of the film.", "interface_dipole_eV": "How far joining raises the film's levels against the substrate's, from where a common vacuum level puts them."}, "search": ["the learned potential PET-MAD, with D3's dispersion, relaxed 32 placings, and has a work of separation of 0.94 J/m² for this one", "Ba₂SnO₄ ends, before relaxing and in one cell of its face, in BaO, SnO₂ at 2.1 Å", "BaSb₂O₆ ends, before relaxing and in one cell of its face, in O₂, O at 0.4 Å, BaSb₂ at 1.0 Å, O at 1.6 Å"], "other_endings": [], "bonding": "shortest distance across 1.92 Å (Sb–O, the film's atom first); contacts within 1.17 times their covalent radii and 0.7 Å of both atoms' shortest: Sb–O 1.9 per nm² at 1.92–1.93 Å, O–Ba 9.7 per nm² at 2.70–3.06 Å, Ba–O 1.0 per nm² at 2.98 Å, Sb–Ba 1.9 per nm² at 3.46 Å, Ba–Ba 1.0 per nm² at 3.69 Å", "structure": {"cell_A": [[4.144, 4.144, 0.0], [-12.431, 12.431, 0.0], [0.0, 0.0, 51.2]], "symbols": "O Ba Sn O O Ba O O Ba Sn O O Ba O O Ba Sn O O Ba O O Ba Sn O O Ba O O Ba Sn O O Ba O O Ba Sn O O Ba O O Ba Sn O O Ba O O Ba Sn O O Ba O O Ba Sn O O Ba O O Ba Sn O O Ba O O Ba Sn O O Ba O O Ba Sn O O Ba O O Ba Sn O O Ba O O Ba Sn O O Ba O O Ba Sn O O Ba O O Ba Sn O O Ba O O Ba Sn O O Ba O O Ba Sn O O Ba O O O O Ba Sb Sb O O O O O O Ba Sb Sb O O O O O O Ba Sb Sb O O O O O O Ba Sb Sb O O O O O O Ba Sb Sb O O O O O O Ba Sb Sb O O O O O O Ba Sb Sb O O O O O O Ba Sb Sb O O O O O O Ba Sb Sb O O O O O O Ba Sb Sb O O O O O O Ba Sb Sb O O O O O O Ba Sb Sb O O O O O O Ba Sb Sb O O O O O O Ba Sb Sb O O O", "substrate_atoms": 126, "positions_from_the_learned_potential_A": [[-4.15, 12.43, 6.65], [-6.22, 10.36, 6.75], [-4.15, 12.43, 8.69], [-6.22, 8.29, 8.69], [-8.29, 10.36, 8.69], [-6.22, 10.36, 10.63], [-8.29, 8.29, 10.76], [-6.22, 10.36, 13.25], [-8.29, 8.29, 13.38], [-6.22, 10.36, 15.33], [-8.29, 10.36, 15.33], [-6.22, 8.29, 15.33], [-4.14, 12.43, 17.27], [-6.22, 10.36, 17.4], [-4.19, 12.38, 19.78], [-6.16, 10.4, 20.0], [-8.22, 8.35, 21.81], [-6.17, 8.28, 21.66], [-8.29, 10.4, 21.65], [-5.99, 10.61, 23.98], [-8.13, 8.46, 23.81], [-8.29, 12.43, 6.65], [-10.36, 10.36, 6.75], [-8.29, 12.43, 8.69], [-6.22, 12.43, 8.69], [-8.29, 14.5, 8.69], [-6.22, 14.5, 10.63], [-8.29, 12.44, 10.76], [-10.36, 10.36, 13.25], [-8.29, 12.43, 13.38], [-10.36, 10.36, 15.33], [-8.29, 14.5, 15.33], [-6.22, 12.43, 15.33], [-8.29, 12.43, 17.27], [-10.36, 10.36, 17.4], [-8.37, 12.67, 19.92], [-6.23, 14.5, 20.0], [-8.29, 12.45, 21.96], [-6.19, 12.47, 21.9], [-8.25, 14.58, 22.21], [-10.16, 10.24, 23.95], [-8.28, 12.19, 23.92], [-0.0, 8.29, 6.65], [-2.07, 6.22, 6.75], [-0.0, 8.29, 8.69], [-2.07, 4.14, 8.69], [-4.15, 6.22, 8.69], [-2.08, 6.22, 10.63], [-4.14, 4.15, 10.76], [-2.07, 6.22, 13.25], [-4.14, 4.14, 13.38], [-2.07, 6.22, 15.33], [-4.14, 6.22, 15.33], [-2.07, 4.14, 15.33], [-0.0, 8.29, 17.27], [-2.07, 6.22, 17.4], [-0.03, 8.18, 19.84], [-2.04, 6.18, 20.09], [0.0, 8.26, 21.85], [-2.13, 4.13, 22.02], [-4.12, 6.14, 22.04], [-2.11, 6.34, 24.33], [-3.2, 4.46, 25.51], [-4.15, 8.29, 6.65], [-6.22, 6.22, 6.75], [-4.15, 8.29, 8.69], [-2.07, 8.29, 8.69], [-4.15, 10.36, 8.69], [-2.08, 10.36, 10.63], [-4.14, 8.29, 10.76], [-6.22, 6.22, 13.25], [-4.14, 8.29, 13.38], [-6.22, 6.22, 15.33], [-4.14, 10.36, 15.33], [-2.07, 8.29, 15.33], [-4.14, 8.29, 17.27], [-6.22, 6.22, 17.4], [-3.91, 8.21, 19.93], [-2.07, 10.34, 20.0], [-4.12, 8.28, 21.97], [-1.99, 8.32, 22.2], [-4.11, 10.39, 21.91], [-6.36, 6.43, 23.94], [-4.38, 8.29, 23.93], [4.14, 4.15, 6.65], [-10.36, 14.5, 6.75], [4.14, 4.14, 8.69], [-10.36, 12.43, 8.69], [-0.0, 2.07, 8.69], [2.07, 2.07, 10.63], [-0.0, 0.0, 10.76], [2.07, 2.07, 13.25], [0.0, 0.0, 13.38], [2.07, 2.07, 15.33], [0.0, 2.07, 15.33], [-10.36, 12.43, 15.33], [4.14, 4.14, 17.27], [2.07, 2.07, 17.4], [4.04, 4.11, 19.84], [2.04, 2.1, 20.09], [4.13, 4.14, 21.85], [-10.43, 12.45, 22.03], [-0.01, 2.0, 22.01], [-10.23, 14.45, 24.33], [0.36, 0.79, 25.44], [-0.0, 4.15, 6.65], [-2.07, 2.07, 6.75], [-0.0, 4.14, 8.69], [2.07, 4.14, 8.69], [-0.0, 6.22, 8.69], [2.07, 6.22, 10.63], [-0.0, 4.15, 10.76], [-2.07, 2.07, 13.25], [0.0, 4.14, 13.38], [-2.07, 2.07, 15.33], [0.0, 6.22, 15.33], [2.07, 4.14, 15.33], [-0.0, 4.14, 17.27], [-2.07, 2.07, 17.4], [0.05, 4.19, 20.1], [2.05, 6.18, 20.14], [-0.03, 4.1, 22.18], [2.13, 4.13, 22.22], [-0.0, 6.27, 22.24], [1.96, 6.08, 24.42], [-0.1, 4.0, 24.14], [-6.83, 7.5, 44.55], [-2.83, 3.49, 44.55], [-4.43, 5.9, 43.82], [-0.47, 3.64, 43.46], [-0.09, 8.1, 43.46], [-2.22, 10.24, 43.46], [-2.08, 8.25, 43.49], [-0.39, 6.36, 42.44], [-3.97, 9.94, 42.44], [-3.52, 4.46, 41.69], [-5.87, 6.81, 41.69], [-1.68, 2.42, 41.43], [-3.34, 6.99, 41.06], [-3.48, 10.94, 40.75], [0.61, 6.85, 40.75], [0.85, 4.96, 40.21], [-3.4, 9.27, 39.69], [-1.05, 6.92, 39.69], [-6.71, 7.5, 39.1], [-2.83, 3.63, 39.11], [-4.76, 5.56, 38.69], [-0.38, 3.72, 38.05], [-0.36, 7.85, 38.05], [-2.47, 9.96, 38.05], [-2.21, 8.1, 37.41], [-0.27, 6.17, 37.0], [-4.15, 10.04, 36.99], [-3.6, 4.39, 36.4], [-5.94, 6.74, 36.4], [-1.66, 2.45, 35.99], [-3.49, 6.83, 35.34], [-3.47, 10.95, 35.35], [0.63, 6.85, 35.35], [0.89, 4.99, 34.7], [-3.38, 9.27, 34.29], [-1.04, 6.93, 34.29], [-6.71, 7.5, 33.7], [-2.83, 3.63, 33.7], [-4.76, 5.56, 33.28], [-0.38, 3.72, 32.64], [-0.36, 7.85, 32.64], [-2.47, 9.96, 32.64], [-2.21, 8.1, 32.0], [-0.29, 6.21, 31.49], [-4.13, 10.15, 31.58], [-3.54, 4.41, 31.04], [-5.86, 6.74, 31.02], [-1.62, 2.48, 30.57], [-3.3, 6.71, 29.87], [-3.36, 11.03, 29.97], [0.69, 6.94, 29.86], [1.0, 5.1, 29.17], [-3.39, 9.29, 28.95], [-0.94, 7.18, 28.76], [-6.57, 7.51, 28.34], [-2.7, 3.83, 28.32], [-4.71, 5.71, 27.68], [-6.47, 10.08, 27.59], [-0.09, 7.95, 27.0], [-2.48, 9.89, 27.33], [-2.0, 8.28, 26.3], [-0.13, 6.23, 26.18], [-3.86, 10.45, 26.19], [-0.62, 1.28, 44.55], [-9.04, 9.71, 44.55], [-10.64, 12.12, 43.82], [-6.68, 9.86, 43.46], [-6.31, 14.32, 43.46], [3.99, 4.02, 43.46], [-8.29, 14.46, 43.49], [-6.6, 12.57, 42.44], [2.25, 3.72, 42.44], [-9.74, 10.67, 41.69], [0.35, 0.59, 41.69], [-7.9, 8.64, 41.43], [-9.55, 13.2, 41.06], [2.74, 4.72, 40.75], [-5.6, 13.07, 40.75], [-5.37, 11.17, 40.21], [2.81, 3.05, 39.69], [-7.27, 13.14, 39.69], [-0.49, 1.28, 39.1], [-9.05, 9.84, 39.11], [-10.98, 11.78, 38.69], [-6.6, 9.94, 38.05], [-6.57, 14.06, 38.05], [3.74, 3.75, 38.05], [-8.43, 14.32, 37.41], [-6.48, 12.38, 37.0], [2.07, 3.82, 36.99], [-9.82, 10.6, 36.4], [0.28, 0.52, 36.4], [-7.87, 8.67, 35.99], [-9.7, 13.04, 35.34], [2.75, 4.74, 35.35], [-5.58, 13.07, 35.35], [-5.32, 11.21, 34.7], [2.84, 3.06, 34.29], [-7.26, 13.15, 34.29], [-0.49, 1.28, 33.7], [-9.05, 9.84, 33.7], [-10.98, 11.78, 33.28], [-6.6, 9.94, 32.64], [-6.57, 14.06, 32.64], [3.74, 3.75, 32.64], [-8.43, 14.32, 32.0], [-6.38, 12.4, 31.59], [2.11, 3.81, 31.49], [-9.8, 10.68, 31.01], [0.31, 0.56, 31.03], [-7.76, 8.78, 30.53], [-9.83, 13.23, 29.86], [2.85, 4.79, 29.85], [-5.5, 13.17, 29.98], [-5.22, 11.31, 29.33], [3.08, 3.16, 28.77], [-7.26, 13.12, 28.96], [-0.26, 1.39, 28.29], [-9.04, 9.93, 28.33], [-10.83, 11.8, 27.65], [-0.25, 3.89, 27.12], [-6.68, 14.02, 27.33], [3.84, 3.99, 26.98], [-8.3, 14.49, 26.33], [-6.14, 12.63, 26.19], [2.11, 3.99, 26.2]], "relaxed_positions_A": [[-4.15, 12.43, 6.65], [-6.22, 10.36, 6.75], [-4.15, 12.43, 8.69], [-6.22, 8.29, 8.69], [-8.29, 10.36, 8.69], [-6.22, 10.36, 10.63], [-8.29, 8.29, 10.76], [-6.22, 10.36, 13.25], [-8.29, 8.29, 13.38], [-6.22, 10.36, 15.33], [-8.29, 10.36, 15.33], [-6.22, 8.29, 15.33], [-4.14, 12.43, 17.27], [-6.22, 10.36, 17.4], [-4.19, 12.38, 19.78], [-6.16, 10.41, 20.0], [-8.22, 8.35, 21.82], [-6.17, 8.28, 21.66], [-8.29, 10.41, 21.66], [-5.99, 10.6, 23.99], [-8.13, 8.45, 23.81], [-8.29, 12.43, 6.65], [-10.36, 10.36, 6.75], [-8.29, 12.43, 8.69], [-6.22, 12.43, 8.69], [-8.29, 14.5, 8.69], [-6.22, 14.5, 10.63], [-8.29, 12.44, 10.76], [-10.36, 10.36, 13.25], [-8.29, 12.43, 13.38], [-10.36, 10.36, 15.33], [-8.29, 14.5, 15.33], [-6.22, 12.43, 15.33], [-8.29, 12.43, 17.27], [-10.36, 10.36, 17.4], [-8.37, 12.67, 19.92], [-6.24, 14.51, 20.01], [-8.29, 12.45, 21.97], [-6.19, 12.47, 21.91], [-8.25, 14.58, 22.2], [-10.16, 10.24, 23.95], [-8.29, 12.2, 23.92], [-0.0, 8.29, 6.65], [-2.07, 6.22, 6.75], [-0.0, 8.29, 8.69], [-2.07, 4.14, 8.69], [-4.15, 6.22, 8.69], [-2.08, 6.22, 10.63], [-4.14, 4.15, 10.76], [-2.07, 6.22, 13.25], [-4.14, 4.14, 13.38], [-2.07, 6.22, 15.33], [-4.14, 6.22, 15.33], [-2.07, 4.14, 15.33], [0.0, 8.29, 17.27], [-2.07, 6.22, 17.4], [-0.02, 8.17, 19.85], [-2.04, 6.18, 20.1], [0.01, 8.26, 21.86], [-2.13, 4.13, 22.03], [-4.12, 6.13, 22.03], [-2.11, 6.33, 24.33], [-3.27, 4.45, 25.47], [-4.15, 8.29, 6.65], [-6.22, 6.22, 6.75], [-4.15, 8.29, 8.69], [-2.07, 8.29, 8.69], [-4.15, 10.36, 8.69], [-2.08, 10.36, 10.63], [-4.14, 8.29, 10.76], [-6.22, 6.22, 13.25], [-4.14, 8.29, 13.38], [-6.22, 6.22, 15.33], [-4.14, 10.36, 15.33], [-2.07, 8.29, 15.33], [-4.14, 8.29, 17.27], [-6.22, 6.22, 17.4], [-3.91, 8.2, 19.93], [-2.06, 10.33, 20.01], [-4.12, 8.28, 21.97], [-1.99, 8.32, 22.2], [-4.11, 10.38, 21.91], [-6.34, 6.42, 23.94], [-4.37, 8.28, 23.93], [4.14, 4.15, 6.65], [-10.36, 14.5, 6.75], [4.14, 4.14, 8.69], [-10.36, 12.43, 8.69], [-0.0, 2.07, 8.69], [2.07, 2.07, 10.63], [-0.0, 0.0, 10.76], [2.07, 2.07, 13.25], [0.0, 0.0, 13.38], [2.07, 2.07, 15.33], [0.0, 2.07, 15.33], [-10.36, 12.43, 15.33], [4.14, 4.14, 17.27], [2.07, 2.07, 17.4], [4.04, 4.11, 19.85], [2.04, 2.1, 20.09], [4.13, 4.15, 21.86], [-10.43, 12.45, 22.02], [-0.01, 2.01, 22.02], [-10.24, 14.45, 24.33], [0.35, 0.74, 25.4], [-0.0, 4.15, 6.65], [-2.07, 2.07, 6.75], [-0.0, 4.14, 8.69], [2.07, 4.14, 8.69], [-0.0, 6.22, 8.69], [2.07, 6.22, 10.63], [-0.0, 4.15, 10.76], [-2.07, 2.07, 13.25], [0.0, 4.14, 13.38], [-2.07, 2.07, 15.33], [0.0, 6.22, 15.33], [2.07, 4.14, 15.33], [0.0, 4.14, 17.27], [-2.07, 2.07, 17.4], [0.05, 4.19, 20.11], [2.05, 6.18, 20.14], [-0.03, 4.1, 22.19], [2.13, 4.13, 22.23], [-0.0, 6.27, 22.25], [1.95, 6.07, 24.43], [-0.11, 4.01, 24.15], [-6.82, 7.5, 44.52], [-2.82, 3.5, 44.52], [-4.42, 5.91, 43.79], [-0.46, 3.65, 43.43], [-0.08, 8.11, 43.43], [-2.21, 10.24, 43.43], [-2.07, 8.25, 43.46], [-0.38, 6.37, 42.41], [-3.96, 9.95, 42.41], [-3.51, 4.46, 41.66], [-5.86, 6.81, 41.66], [-1.68, 2.43, 41.4], [-3.33, 6.99, 41.04], [-3.47, 10.94, 40.73], [0.62, 6.86, 40.73], [0.85, 4.96, 40.18], [-3.39, 9.28, 39.67], [-1.05, 6.93, 39.67], [-6.7, 7.5, 39.08], [-2.82, 3.64, 39.08], [-4.75, 5.57, 38.66], [-0.37, 3.73, 38.02], [-0.35, 7.85, 38.02], [-2.47, 9.97, 38.02], [-2.21, 8.11, 37.38], [-0.26, 6.17, 36.97], [-4.14, 10.05, 36.97], [-3.59, 4.39, 36.37], [-5.93, 6.74, 36.38], [-1.65, 2.46, 35.96], [-3.48, 6.84, 35.32], [-3.46, 10.96, 35.32], [0.64, 6.86, 35.32], [0.9, 5.0, 34.68], [-3.37, 9.28, 34.27], [-1.03, 6.94, 34.26], [-6.7, 7.5, 33.67], [-2.82, 3.64, 33.67], [-4.75, 5.57, 33.26], [-0.37, 3.73, 32.61], [-0.35, 7.85, 32.62], [-2.47, 9.97, 32.62], [-2.21, 8.11, 31.97], [-0.27, 6.22, 31.48], [-4.12, 10.15, 31.57], [-3.53, 4.42, 31.01], [-5.86, 6.75, 31.0], [-1.61, 2.49, 30.54], [-3.31, 6.72, 29.84], [-3.36, 11.04, 29.96], [0.69, 6.95, 29.84], [1.0, 5.1, 29.17], [-3.4, 9.29, 28.95], [-0.94, 7.18, 28.76], [-6.58, 7.5, 28.33], [-2.71, 3.84, 28.29], [-4.72, 5.72, 27.65], [-6.47, 10.07, 27.61], [-0.11, 7.95, 26.99], [-2.5, 9.88, 27.33], [-2.04, 8.26, 26.33], [-0.14, 6.23, 26.18], [-3.85, 10.45, 26.17], [-0.61, 1.29, 44.52], [-9.04, 9.71, 44.52], [-10.63, 12.12, 43.79], [-6.67, 9.87, 43.43], [-6.3, 14.33, 43.43], [4.0, 4.03, 43.43], [-8.28, 14.47, 43.46], [-6.59, 12.58, 42.41], [2.26, 3.73, 42.41], [-9.73, 10.68, 41.66], [0.36, 0.6, 41.66], [-7.89, 8.65, 41.4], [-9.54, 13.21, 41.04], [2.75, 4.73, 40.73], [-5.6, 13.07, 40.73], [-5.36, 11.18, 40.18], [2.82, 3.06, 39.67], [-7.26, 13.15, 39.67], [-0.48, 1.29, 39.08], [-9.04, 9.85, 39.08], [-10.97, 11.78, 38.66], [-6.59, 9.94, 38.02], [-6.57, 14.07, 38.02], [3.75, 3.75, 38.02], [-8.42, 14.33, 37.38], [-6.48, 12.39, 36.97], [2.08, 3.83, 36.97], [-9.81, 10.61, 36.37], [0.29, 0.53, 36.38], [-7.86, 8.68, 35.96], [-9.69, 13.05, 35.32], [2.76, 4.75, 35.32], [-5.57, 13.08, 35.32], [-5.31, 11.22, 34.68], [2.85, 3.07, 34.27], [-7.25, 13.15, 34.26], [-0.48, 1.29, 33.67], [-9.04, 9.85, 33.67], [-10.97, 11.78, 33.26], [-6.59, 9.94, 32.61], [-6.57, 14.07, 32.62], [3.75, 3.75, 32.62], [-8.42, 14.33, 31.97], [-6.37, 12.41, 31.57], [2.12, 3.83, 31.48], [-9.79, 10.68, 30.99], [0.32, 0.57, 31.01], [-7.75, 8.79, 30.51], [-9.83, 13.23, 29.83], [2.85, 4.8, 29.84], [-5.5, 13.17, 29.96], [-5.21, 11.31, 29.33], [3.08, 3.16, 28.76], [-7.25, 13.11, 28.96], [-0.27, 1.38, 28.26], [-9.04, 9.94, 28.31], [-10.83, 11.79, 27.62], [-0.25, 3.89, 27.12], [-6.68, 14.01, 27.33], [3.84, 3.97, 26.98], [-8.32, 14.46, 26.36], [-6.12, 12.65, 26.17], [2.1, 3.98, 26.19]], "largest_force_eV_per_A": 0.049}, "notes_on_the_results": {"warnings": ["The joined cell has rearranged, moving an atom of O in Ba₂SnO₄ by 1.7 Å, and another search could end elsewhere.", "The crystals have begun to react or mix, and the values include that. These atoms have lost at least half of their shortest bonds to their own crystal, and are bonded to the other: 2 O of Ba₂SnO₄ (from Sn to Sb)."]}, "run_times": ["structure search with the learned potential PET-MAD and D3 (252 atoms): 960 s on 16 vCPUs (AMD EPYC).", "r²SCAN+rVV10 potentials and edges of a bulk crystal in our DFT code, 2 runs (7 to 9 atoms): 5 s each on 16 vCPUs (AMD EPYC).", "HSE06 band edges of a bulk crystal in our DFT code, 2 runs (7 to 9 atoms): 8 s each on 16 vCPUs (AMD EPYC, Intel Xeon).", "r²SCAN+rVV10 relaxation of a slab in our DFT code, 3 runs (126 to 252 atoms): 89 to 1,309 s each on 16 vCPUs (AMD EPYC, Intel Xeon).", "r²SCAN+rVV10 single point of a slab in our DFT code, 3 runs (126 to 252 atoms): 89 to 383 s each on 16 vCPUs (AMD EPYC)."]}